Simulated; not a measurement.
{"series": "Competing phases: a (hkl) superlattice of rutile TiO₂ and SnO₂, with 1 and 3 planes of cations in turn, stress-free", "what_changes": "the layers' plane", "about": "These values are gathered from the members' own records, and the series may have further members that aren't given here. A pair of members is compared in the methods that have both. The methods disagree on it if two put it in opposite orders, each by more than any stated margin, and it's otherwise too close to tell if one is within that margin. Signs are counted likewise. A percentage is null where the mean size is within the margin. Agreement between methods doesn't show that they're right.", "quantities": [{"quantity": "its energy over the compounds into which it could split, in meV per formula unit", "methods_and_checks": ["DFT in VASP at 0 K, in small ordered cells, from structures that the learned potential PET-MAD proposed. Each functional has its own relaxations, but for HSE06, which is on the r²SCAN+rVV10 structures. For such cells it has no check against measurements."], "members": [{"member": "(001)", "r²SCAN+rVV10": 67.0, "PBEsol": 70.6, "LDA": 75.4, "HSE06": 68.2}, {"member": "(100)", "r²SCAN+rVV10": 42.6, "PBEsol": 43.1, "LDA": 49.0, "HSE06": 41.2}, {"member": "(101)", "r²SCAN+rVV10": 63.7, "PBEsol": 67.2, "LDA": 73.2, "HSE06": 63.8}, {"member": "(110)", "r²SCAN+rVV10": 60.2, "PBEsol": 61.4, "LDA": 70.6, "HSE06": 55.7}], "agreement": {"margin": 1.5, "all methods": {"on_each_member's_sign": {"agree": 4, "disagree": 0}, "on_each_pair's_order": {"agree": 6, "disagree": 0}}, "PBEsol against r²SCAN+rVV10": {"on_each_member's_sign": {"agree": 4, "disagree": 0}, "on_each_pair's_order": {"agree": 6, "disagree": 0}, "mean_difference": 2.2, "mean_absolute_difference_as_percent_of_the_mean_size": 3.8, "mean_absolute_difference_in_changes_between_members_as_percent_of_their_mean_size": 15.1}, "LDA against r²SCAN+rVV10": {"on_each_member's_sign": {"agree": 4, "disagree": 0}, "on_each_pair's_order": {"agree": 6, "disagree": 0}, "mean_difference": 8.67, "mean_absolute_difference_as_percent_of_the_mean_size": 14.9, "mean_absolute_difference_in_changes_between_members_as_percent_of_their_mean_size": 17.1}, "HSE06 against r²SCAN+rVV10": {"on_each_member's_sign": {"agree": 4, "disagree": 0}, "on_each_pair's_order": {"agree": 6, "disagree": 0}, "mean_difference": -1.15, "mean_absolute_difference_as_percent_of_the_mean_size": 3.1, "mean_absolute_difference_in_changes_between_members_as_percent_of_their_mean_size": 24.3}}}]}